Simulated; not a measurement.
{"reaction": "Si(CH3)(OCH3)3 + CH3OH → Si(OCH3)4 + CH4", "what": "Protolysis in the gas: the CH3O of CH3OH takes the place of CH3 on Si, and that leaves with its H.", "about": "One reaction of two uncharged molecules in the gas. The first is a precursor for atomic layer or chemical vapour deposition, a fragment of one or the product of its earlier exchanges, and the other a co-reactant, etchant, by-product or radical that it may meet. Such reactions run where doses overlap, and are only analogues of those on a surface. The reaction was listed by rule, so the same pair may react faster in another way, and its molecules may never have been made. Each is taken as a monomer, though some, such as BH3 and many of Al's, dimerise. Formulas show which atoms are joined, and no multiple bonds.", "method": {"program": "PySCF 2.15.1, in Gaussian basis sets with density fitting. Elements beyond Kr have scalar-relativistic core potentials, and lighter ones no relativity.", "search": "The learned potential OrbMol-v2 searched each molecule's shapes, conformers and spins. It sought the path from random guesses with the bonds half made, and by drawing the free molecules together, and followed each saddle down on both sides. Isomers of one complex are taken to interconvert freely.", "structures": "The lowest few forms of each molecule and the lowest path's saddles were relaxed in ωB97X-D3(BJ), in def2-TZVP with def2-SVP on C and H. So were that path's intermediates, and the reactants' complex and the deepest one where the potential binds them by over 34 kJ/mol, in one whole spin. That functional also gave the harmonic vibrations (by finite differences), the dipoles, the Mayer bond orders and the Hirshfeld charges, whose free atoms are spherical, spin-restricted Hartree–Fock ones.", "energies": "Single points on those structures in def2-TZVPD, with no counterpoise correction. ωB97M-V is the main method, and each molecule has the spin that is lowest in it. Open shells are unrestricted, and so is a singlet saddle, pair's complex or molecule with a partly filled d shell, where ωB97X-D3(BJ) finds that lower. Those states were tested for stability only in that functional, from which the others start. The d⁰ molecules of Cr, Ru and Os were tested too, unless a doubt says otherwise, but are taken as open shells only where all four functionals prefer that by 8 kJ/mol or more, since exact exchange favours it. Other singlet molecules are restricted and untested. r²SCAN has no exact exchange, and usually puts barriers too low. Spin–orbit coupling is left out, but for the levels of free O, OH and halogen atoms, which are from separate first-order PBE0 runs in our DFT code.", "CCSD(T)": "On restricted Hartree–Fock orbitals with a frozen core, in def2-TZVPP, plus MP2's change on going to def2-QZVPP. It isn't extrapolated to a complete basis. Transition metals' outer s and p shells, and the d shells of Ga to Br and In to I, are correlated in these valence bases with no counterpoise correction, which overbinds their saddles and complexes (by up to 26 kJ/mol, or 39%, in a few tests in MP2).", "thermal_terms": "Ideal gases at 1 bar, of rigid rotors with unscaled harmonic vibrations, each in one conformer. The entropy of modes under about 100 cm⁻¹ is damped by Grimme's formula. All the methods share these terms.", "rates": "Transition-state theory from the free reactants over each saddle, with Eckart's tunnelling. That is in series with their meeting, as hard spheres 5 Å across, and with the products' parting, by detailed balance with such a meeting (or for a single product, with its falling apart at kT/h). They're forward rates, in the limit of high pressure, with any complex in a steady state. An error of 10 kJ/mol changes one eightfold at 300 °C. The shared entropies' error can be tenfold too, and isn't in the spread."}, "known_errors": ["Against measurements on small molecules, ωB97M-V missed three of our five marks. Its reaction enthalpies are off by 7 kJ/mol on average (8%) in 27 cases with no transition metal, which passed, and by 20 (24%) in 14 with one, which missed. Its 16 rates of abstraction are off threefold on average, which passed. Its 12 other rates are off twentyfold, and their changes between like cases by 106%, which missed. The worst are its only two of transition metals: Ti(NMe2)4 with NH3 is ten million times too slow, for no known reason, and Fe(CO)4 with H2, which changes spin, 20,000 times too fast. Its 20 activation energies are off by 7 kJ/mol (42%), which missed. In that order CCSD(T), which lacks that Ti case, is off by 6%, 16%, elevenfold, eightfold and 21%. Four more cases have no calculated rate. Nearly all the rates are of silanes and germanes, and none is of Mo, W, Ru, Rh or Ir, nor of an exchange between centres, a silylation, an addition to an oxo or a transfer of O.", "In 47 random cases with a rate, most of them small, a separate search from other random starts gave one over ten times higher in 1 (2%), by 300,000 times, and over ten times lower in 2.", "DFT refines only the potential's lowest saddle for a stage, unless that fails. "], "molecules": {"Si(CH3)(OCH3)3": {"spin": "singlet", "reacting_bonds": ["Si–C 1.85 Å, order 1.17"], "charges_e": ["Si +0.51"], "dipole_D": 1.27, "symmetry_number": 1}, "CH3OH": {"spin": "singlet", "reacting_bonds": ["H–O 0.96 Å, order 0.98"], "dipole_D": 1.78, "symmetry_number": 1}, "Si(OCH3)4": {"spin": "singlet", "reacting_bonds": ["Si–O 1.63 Å, order 1.21"], "charges_e": ["Si +0.55"], "dipole_D": 0.01, "symmetry_number": 2}, "CH4": {"spin": "singlet", "reacting_bonds": ["H–C 1.10 Å, order 1.00"], "dipole_D": 0.0, "symmetry_number": 12}}, "reaction_enthalpy_at_298_K_kJ_mol": {"ωB97M-V": -116.4, "PW6B95-D3(BJ)": -117.8, "PBE0-D3(BJ)": -109.2, "r²SCAN-D4": -119.1, "CCSD(T)": -119.0, "range": "9.9 kJ/mol, 9% of their mean size", "signs": "agree"}, "of_which_zero_point_kJ_mol": -0.8, "reaction_entropy_at_298_K_J_mol_K": -39.2, "ωB97M-V_reaction_free_energy_at_1_bar_kJ_mol": {"100 °C": -101.3, "200 °C": -96.5, "300 °C": -91.6, "400 °C": -86.5}, "paths": [{"whole_spin": "singlet", "tries": 224, "path": "The lowest found. A lower one may exist.", "stages": [{"saddle_between": "the reactants' complex and the products' complex, by descents on the potential, whose saddle is like this one", "imaginary_mode_cm-1": "1247i", "enthalpy_over_the_free_reactants_at_298_K_kJ_mol": {"ωB97M-V": 157.6, "PW6B95-D3(BJ)": 155.5, "PBE0-D3(BJ)": 152.1, "r²SCAN-D4": 141.9, "range": "15.7 kJ/mol, 10% of their mean size", "signs": "agree"}, "of_which_zero_point_kJ_mol": -2.5, "entropy_at_298_K_J_mol_K": -195.0, "parting": ["Si–C 2.18 Å, order 0.61", "H–O 1.23 Å, order 0.37"], "forming": ["Si–O 1.87 Å, order 0.69", "H–C 1.35 Å, order 0.47"], "other_bonds_between_the_two": ["Si–H 1.84 Å, order 0.15"], "charge_on_the_first_reactants_atoms_e": -0.02, "structure_Å": "C 0.00 0.00 0.00; H 0.17 -0.55 -0.94; H 0.85 0.68 0.15; H -0.04 -0.72 0.84; O -1.23 0.71 -0.03; Si -1.70 1.73 -1.23; C -1.68 3.89 -0.90; H -1.63 4.16 -1.97; H -0.69 3.97 -0.44; H -2.33 4.65 -0.43; O -2.50 1.22 -2.57; C -3.82 0.74 -2.65; H -4.03 -0.02 -1.88; H -4.55 1.56 -2.54; H -3.95 0.28 -3.65; O -0.20 1.94 -1.92; C 0.06 2.39 -3.23; H 1.12 2.18 -3.47; H -0.10 3.48 -3.33; H -0.58 1.88 -3.97; C -3.64 1.48 0.98; H -3.71 0.39 0.90; H -2.89 1.72 1.75; H -4.62 1.89 1.27; O -3.28 2.03 -0.29; H -2.64 3.08 -0.40"}]}], "rates": {"°C": [100, 200, 300, 400], "log10_rate_constant_cm3_per_molecule_and_s": {"ωB97M-V": [-38.1, -33.4, -30.3, -28.0], "PW6B95-D3(BJ)": [-37.8, -33.2, -30.1, -27.8], "PBE0-D3(BJ)": [-37.3, -32.8, -29.8, -27.6], "r²SCAN-D4": [-35.9, -31.7, -28.8, -26.8], "range": [2.2, 1.7, 1.5, 1.2]}, "ωB97M-V_log10_chance_per_collision": [-28.7, -24.1, -21.0, -18.8], "ωB97M-V_limited_at_300_°C_by": "a saddle", "ωB97M-V_tunnelling_factor_at_the_highest_saddle": [3.4, 2.0, 1.6, 1.4]}, "run_times": ["search over shapes, conformers and spins, with the learned potential OrbMol-v2, 4 runs (5 to 21 atoms): 9 to 131 s each on 4 vCPUs (AMD EPYC, Intel Xeon).", "ωB97X-D3(BJ) relaxations and vibrations, and single points in four functionals, in PySCF, 2 runs (20 to 21 atoms): 1,113 to 1,217 s each on 8 vCPUs (AMD EPYC).", "ωB97X-D3(BJ) relaxations and vibrations, and single points in four functionals, in PySCF, 2 runs (5 to 6 atoms): 15 to 31 s each on 4 vCPUs (AMD EPYC).", "search for a reaction's path, with the learned potential OrbMol-v2, 2 runs (26 atoms): 1,099 to 1,224 s each on 16 vCPUs (AMD EPYC).", "ωB97X-D3(BJ) saddle search and vibrations, and single points in four functionals, in PySCF (26 atoms): 1,200 s on 16 vCPUs (AMD EPYC).", "CCSD(T) in a triple-zeta basis, and MP2 in that and a quadruple-zeta one, in PySCF, 2 runs (20 to 21 atoms): 2,080 to 3,160 s each on 32 vCPUs (AMD EPYC).", "CCSD(T) in a triple-zeta basis, and MP2 in that and a quadruple-zeta one, in PySCF, 2 runs (5 to 6 atoms): 7 to 21 s each on 4 vCPUs (AMD EPYC)."]}